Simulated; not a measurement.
{"formula": "Ac3RuO8", "space_group": "C2/m", "property": "orbital make-up of the electronic states", "method": {"name": "r²SCAN, with Löwdin's projections of the states", "program": "our DFT code", "known_error": "In our tests on 61 crystals, our DFT code and VASP agreed within 0.05 eV on a centre and 1 point on a share nine times in ten, but another choice of orbitals often changes a share by 10 to 60% of itself, and typically moves a centre by 0.1 eV, or by 0.3 for an early metal's d and 0.7 for a metal's p."}, "notes": ["Our DFT code projects the states on free atoms' orbitals, made orthogonal by Löwdin's method, and our own script averages over energy, so counts and shares are approximate.", "A shell's centre is the mean energy of the middle 80% of its filled states, over all its element's atoms, and its marks are the means around their 10% and 90% points. Its count includes its share of the bonds, so a formally empty shell has one too.", "What a shell has below the lowest energy that is counted, as in the 2s bands of N, O and F, is left out, so its count can be short.", "Energies are from the valence-band top, and states are counted down to −12 eV. A shell may have gaps between its marks, so its centre is a mean and needn't be a level. Weight in a distant band can pull a mark far out, and the centre too.", "The shares of the highest filled and the lowest empty state are means over any states that are degenerate with them. Those within 0.3 eV can differ, since a flatter band nearby can outweigh that state.", "The rest of the states lies in shells that aren't named, such as most elements' outer s, or in no orbital, as between the atoms. Most metals' empty p shells aren't projected on, so their neighbours' counts and shares take in part of that weight.", "The d shell of Ac is wide enough to take in part of the neighbours' states, so its weight in the filled states can be too high.", "The f shell of Ac is empty in the free atom, so its count is mixed in from other states, and its weight in the filled states depends much on the projection.", "The values leave out spin–orbit coupling.", "The remaining notes are on the crystal's structure and ground state.", "The magnetic orders were compared without spin–orbit coupling, which is strong on Ru, and can change which is lowest.", "r²SCAN can choose the wrong magnetic order, or give one to a crystal that really has none."], "caution": "The crystal's structure or ground state is in some doubt; see the notes after the results.", "structure": {"cell": {"a": 12.995, "b": 8.928, "c": 6.232, "beta": 92.65}, "sites": [["Ac", "4i", 0.1076, 0, 0.2763], ["Ac", "8j", 0.122, 0.2693, 0.769], ["Ru", "4i", 0.3259, 0, 0.747], ["O", "4g", 0, 0.1574, 0], ["O", "4h", 0, 0.1706, 0.5], ["O", "4i", 0.1699, 0, 0.6909], ["O", "4i", 0.2844, 0, 0.0308], ["O", "4i", 0.3164, 0, 0.4463], ["O", "4i", 0.4627, 0, 0.7773], ["O", "8j", 0.1838, 0.2868, 0.2429]], "relaxed_in": "r²SCAN", "starting_structure": "a guess, made by putting other elements into another crystal's structure, and relaxing or resizing it with learned potentials"}, "values": {"filled_shells": {"Ac 6d": {"electrons_per_atom": 1.0, "centre_eV": -2.39, "lower_mark_eV": -5.2, "upper_mark_eV": -1.0}, "Ac 5f": {"electrons_per_atom": 0.4, "centre_eV": -1.9, "lower_mark_eV": -4.8, "upper_mark_eV": -0.7}, "Ru 4d": {"electrons_per_atom": 5.3, "centre_eV": -5.42, "lower_mark_eV": -6.2, "upper_mark_eV": -1.7}, "O 2p": {"electrons_per_atom": 4.6, "centre_eV": -2.24, "lower_mark_eV": -5.2, "upper_mark_eV": -0.7}}, "shares_within_0.3_eV_of_the_valence_band_top_percent": {"O 2p": 58, "Ru 4d": 32, "Ac 6d": 3, "Ac 5f": 3, "the rest": 4}, "shares_within_0.3_eV_of_the_conduction_band_bottom_percent": {"O 2p": 53, "Ru 4d": 38, "Ac 6d": 3, "Ac 5f": 1, "the rest": 4}, "shares_of_the_highest_filled_state_percent": {"O 2p": 61, "Ru 4d": 28, "Ac 6d": 3, "Ac 5f": 3, "the rest": 5}, "shares_of_the_lowest_empty_state_percent": {"O 2p": 54, "Ru 4d": 37, "Ac 6d": 5, "Ac 5f": 1, "the rest": 3}}, "ground_state": {"method": "r²SCAN", "program": "our DFT code", "energy_above_hull_meV_per_atom": 29, "magnetic_order": "antiferromagnetic"}, "notes_on_the_results": {"notes": ["The remaining notes are on the crystal's structure and ground state.", "Without a U, the gap in r²SCAN of a compound with moments on an open d shell can be several times too narrow."]}, "run_times": {"this_property": ["Our DFT code, r²SCAN single point with density of states (24 atoms, 80 k-points, 576-point k-mesh for the density of states, spin-polarised): 8.5 min on 16 vCPUs (Intel Xeon)."]}}